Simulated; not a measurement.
{"formula": "Ba3Cu2Ga9", "space_group": "Immm", "property": "Bader charges", "method": {"name": "r²SCAN, with Bader's analysis of the density", "program": "our DFT code", "known_error": "In our tests on over 100 crystals, our DFT code's and VASP's mean charges of an element differed by 0.01 e in the median, and by about 0.3 e at most, in perchlorates, where our DFT code's match a calculation with all the electrons."}, "notes": ["Sites are numbered by element in the order of the structure's list, and are given only where an element's atoms differ by 0.05 e or more.", "A Bader charge is not an oxidation state: in a salt it's usually smaller, and in an alloy it also counts how the atoms share the space.", "Our own script averages the atoms' charges, and gives any maximum of the density on a bond between two like atoms of a non-metal or metalloid to those atoms.", "Electrons between the atoms, as in an electride, count as an atom's unless the density has a maximum there."], "caution": "The crystal's structure or ground state is in some doubt; see the notes after the results.", "values": {"mean_charges_e": {"Ba": 1.15, "Cu": -0.28, "Ga": -0.32}, "charges_of_unlike_sites_e": {"Ba1": 1.2, "Ba2": 1.12, "Ga1": -0.4, "Ga2": -0.23, "Ga3": -0.39}, "mean_basin_volumes_Å3": {"Ba": 27.2, "Cu": 16.6, "Ga": 21.9}}, "structure": {"cell": {"a": 4.295, "b": 11.695, "c": 12.428}, "sites": [["Ba", "2a", 0, 0, 0], ["Ba", "4i", 0, 0, 0.292], ["Cu", "4h", 0, 0.2045, 0.5], ["Ga", "2d", 0.5, 0, 0.5], ["Ga", "8l", 0, 0.299, 0.113], ["Ga", "8l", 0, 0.3179, 0.3287]], "relaxed_in": "r²SCAN", "starting_structure": "a guess, made by putting other elements into a known structure and scaling its cell"}, "ground_state": {"method": "r²SCAN", "program": "our DFT code", "energy_above_hull_meV_per_atom": 106, "magnetic_order": "none"}, "notes_on_the_results": {"notes": ["The remaining notes are on the crystal's structure and ground state.", "The crystal's relaxation moved far from the starting structure."]}, "run_times": {"this_property": ["Our DFT code, r²SCAN single point with Bader charges (14 atoms, 288 k-points): 17 s on 16 vCPUs (AMD EPYC)."]}}